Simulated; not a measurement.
{"material": "I4/mmm WSi₂(101) on R-3m B₆O(10-11)", "family": "metals on semiconductors and insulators", "design": {"substrate": "B6O", "film": "WSi2", "fit": 1}, "method": "One abrupt interface between two stoichiometric slabs in vacuum, at 0 K, with the film strained to the substrate. Indices are on the axes of each space group's standard setting. Each crystal was relaxed beforehand in r²SCAN+rVV10 in VASP. The learned potential PET-MAD ranked its faces and endings, and with D3 chose the arrangement, and but for magnetic metals and some other magnets set the film's thinning and inner displacements and each slab's far face, which DFT holds as they are. r²SCAN+rVV10 in our DFT code (PAW, 480 eV, dipole correction) relaxed up to 6 Å on each side of the interface, and the same atoms of each slab alone, for up to three pairs of endings. The values are those of the pair with the highest work of separation less the cost of its two cuts, which is the potential's less what the bare slabs gain in DFT. Band edges are those of the unstrained bulk crystals in HSE06, plus any spin–orbit shift from r²SCAN in VASP, lined up by the atoms' potentials in each slab's middle, and followed to the interface along any field there.", "check_against_measurements": {"summary": "The barriers were compared with published measurements on 249 pairs, whatever face was measured and with a pair's two barriers related by its measured gap, and were 0.45 eV off for electrons and 0.53 for holes (root mean square), with the largest misses on wide gaps. Their differences between two substrates under one metal beat predicting none, though for electrons only narrowly without the gaps of over 5 eV, but those between two metals on one substrate didn't: they were 0.44 eV off against 0.38, though 70% of those measured at 0.2 eV or more had the right sign. The works were compared with those of 62 pairs, mostly from liquid drops on ceramics or glass and then raised by 28% (the median by which the solid metals' calculated surface energies exceed their liquids' measured surface tensions), and were 0.76 J/m² too high on average, most of all on nitrides, SiC and diamond, and their differences were worse than predicting none (1.04 against 0.54 J/m²). The dipole is unchecked. Where two metals' barriers were calculated to differ by 0.65 eV or more, the measured difference was typically a third of that, so a ranking of metals is the calculation's, and may not hold in real contacts. The 25 electron barriers that were calculated at 0.6 eV or less, with 1.5 eV or more for holes, were 0.5 eV too low on average. About a fifth of the library was added after this comparison: most of its magnets, ordered alloys and semimetals, every crystal of over 24 atoms, and those with Pr, Nd or a noble gas. Eleven electron barriers with those metals, seven of them Cr's, were then 0.77 eV off, or 0.43 without Cr on BN, which was 2.2 eV too low. Three more were stopped unfinished.", "properties": {"electron barrier": {"bar": "missed, with an error in a change of substrate of 0.63 eV, against a bar of 0.40 and 1.31 for predicting no change", "least_change_taken_as_resolved": "0.65 eV"}, "hole barrier": {"bar": "missed, with an error in a change of substrate of 0.80 eV, against a bar of 0.40 and 1.71 for predicting no change", "least_change_taken_as_resolved": "0.8 eV"}}, "failed": {"a barrier's change between two metals on one substrate": "an error of 0.44 eV, against a bar of 0.40 and 0.38 for predicting no change", "work of separation": "an error in a change of 1.04 J/m², against a bar of 0.45 and 0.54 for predicting no change"}}, "known_limit": "Against measurements of liquid metals on crystals with a gap, this method's works of separation did worse than predicting no change. They are those of ideal, clean faces, and can be many times the measured ones, above all on diamond, SiC and nitrides.", "warnings": ["Nothing tests how far the two crystals would react in time, or whether this interface could be grown. Other faces, endings or oxygen contents can give very different values."], "caution": "Some of these results are doubtful; see the notes after them.", "substrate": {"formula": "B6O", "space_group": "R-3m", "lattice_lengths_A": [5.373, 5.373, 12.259], "face": "(10-11)", "cells_in_the_ending": 1, "outer_planes_before_relaxing": "B₂O, B₂ at 0.8 Å, B₄ at 1.6 Å, B₂ at 2.5 Å", "on_the_relaxed_bare_face": "each element's outermost atom lies at a depth of 0.0 Å for O and 0.3 Å for B", "hse06_gap_eV": 2.8, "r2scan_rvv10_gap_without_spin_orbit_coupling_eV": 2.11, "spin_orbit_coupling_included": false, "bare_ionisation_energy_eV": 6.79, "bare_electron_affinity_eV": 3.99}, "film": {"formula": "WSi2", "space_group": "I4/mmm", "lattice_lengths_A": [3.204, 3.204, 7.795], "face": "(101)", "cells_in_the_ending": 1, "outer_planes_before_relaxing": "Si, W at 1.0 Å, Si at 2.0 Å, Si at 3.0 Å", "on_the_relaxed_bare_face": "each element's outermost atom lies at a depth of 0.0 Å for Si and 0.9 Å for W", "note": "The lattice lengths are the unstrained crystal's, and the bare levels the strained film's.", "bare_work_function_eV": 5.15}, "fit": "5 cells of WSi₂(101) on 3 of B₆O(10-11), with [10-1] along [10-1-2], in 70.5 Å² and 228 atoms; the film is strained by +3.7% and +0.6% in the plane and −0.7% along its normal", "values": {"electron_barrier_eV": 1.43, "hole_barrier_eV": 1.37, "work_of_separation_J_per_m2": 3.15, "shortest_distance_across_A": 2.06, "interface_dipole_eV": -0.28}, "standard_errors": {}, "definitions": {"electron_barrier_eV": "The substrate's conduction edge less the Fermi level.", "hole_barrier_eV": "The Fermi level less the substrate's valence edge.", "work_of_separation_J_per_m2": "The energy to part the interface into two relaxed slabs, with the film still strained.", "shortest_distance_across_A": "The shortest distance between an atom of the substrate and one of the film.", "interface_dipole_eV": "How far joining raises the film's levels against the substrate's, from where a common vacuum level puts them."}, "search": ["the learned potential PET-MAD, with D3's dispersion, relaxed 32 placings, and has a work of separation of 3.24 J/m² for this one", "B₆O ends, before relaxing and in one cell of its face, in B₂O, B₂ at 0.8 Å, B₄ at 1.6 Å, B₂ at 2.5 Å", "WSi₂ ends, before relaxing and in one cell of its face, in Si, W at 1.0 Å, Si at 2.0 Å, Si at 3.0 Å"], "other_endings": [], "bonding": "shortest distance across 2.06 Å (Si–B, the film's atom first); contacts within 1.17 times their covalent radii and 0.7 Å of both atoms' shortest: Si–B 7.1 per nm² at 2.06–2.10 Å, W–B 2.8 per nm² at 2.38–2.66 Å, W–O 2.8 per nm² at 2.38–2.39 Å", "structure": {"cell_A": [[7.448, 4.577, 0.0], [-7.944, 4.577, 0.0], [0.0, 0.0, 43.2]], "symbols": "O B B B B B B B B B B B B O O B B B B B B B B B B B B O O B B B B B B B B B B B B O O B B B B B B B B B B B B O O B B B B B B B B B B B B O O B B B B B B B B B B B B O O B B B B B B B B B B B B O O B B B B B B B B B B B B O O B B B B B B B B B B B B O O B B B B B B B B B B B B O O B B B B B B B B B B B B O O B B B B B B B B B B B B O Si W Si Si W Si Si W Si Si W Si Si W Si Si W Si Si W Si Si W Si Si W Si Si W Si Si W Si Si W Si Si W Si Si W Si Si W Si Si W Si Si W Si Si W Si Si W Si Si W Si", "substrate_atoms": 168, "positions_from_the_learned_potential_A": [[-2.16, 4.98, 7.55], [-5.2, 3.11, 7.86], [0.88, 6.84, 7.85], [-6.66, 3.96, 8.26], [2.34, 6.0, 8.27], [-4.14, 2.71, 9.15], [-5.08, 4.23, 9.15], [-0.17, 7.26, 9.16], [0.77, 5.73, 9.16], [2.29, 6.05, 10.04], [-6.64, 3.89, 10.04], [-5.14, 3.15, 10.56], [0.79, 6.79, 10.59], [-2.13, 4.99, 10.8], [-4.5, 3.54, 11.84], [0.05, 6.33, 12.04], [-1.49, 5.39, 12.08], [-1.47, 7.06, 12.61], [0.01, 4.65, 12.61], [0.98, 5.86, 13.48], [0.05, 7.38, 13.48], [2.67, 5.84, 13.5], [-6.66, 4.32, 13.5], [-0.02, 4.64, 14.37], [-1.49, 7.05, 14.37], [0.01, 6.31, 14.9], [-1.53, 5.36, 14.94], [-4.44, 3.58, 15.14], [0.63, 6.69, 16.19], [-2.27, 4.91, 16.39], [-3.81, 3.96, 16.43], [1.34, 5.63, 16.96], [0.01, 7.81, 16.96], [-6.47, 4.44, 17.83], [2.86, 5.95, 17.83], [-4.78, 4.41, 17.85], [-3.85, 2.9, 17.85], [-0.02, 7.79, 18.72], [1.32, 5.62, 18.72], [-2.31, 4.89, 19.25], [-3.85, 3.94, 19.29], [0.69, 6.73, 19.49], [-1.68, 5.28, 20.54], [-4.59, 3.49, 20.72], [1.33, 7.12, 20.76], [-6.08, 4.21, 21.31], [2.82, 6.39, 21.25], [-3.65, 3.0, 22.12], [-4.55, 4.53, 22.18], [0.36, 7.56, 22.19], [1.28, 6.04, 22.15], [2.82, 6.32, 22.98], [-6.08, 4.2, 23.07], [-4.52, 3.4, 23.58], [1.33, 7.07, 23.61], [-1.71, 5.31, 23.82], [-7.29, 4.98, 7.55], [-2.88, 7.69, 7.86], [-4.25, 6.84, 7.85], [3.6, 3.96, 8.26], [-2.79, 6.0, 8.27], [-1.83, 7.28, 9.15], [5.18, 4.23, 9.15], [2.65, 2.68, 9.16], [-4.36, 5.73, 9.16], [-2.84, 6.05, 10.04], [3.62, 3.89, 10.04], [-2.82, 7.72, 10.56], [3.6, 2.21, 10.59], [-7.26, 4.99, 10.8], [-2.18, 8.12, 11.84], [-5.09, 6.33, 12.04], [-6.62, 5.39, 12.08], [1.34, 2.48, 12.61], [-5.12, 4.65, 12.61], [-4.15, 5.86, 13.48], [2.86, 2.8, 13.48], [-2.47, 5.84, 13.5], [3.6, 4.32, 13.5], [-5.15, 4.64, 14.37], [1.32, 2.47, 14.37], [-5.12, 6.31, 14.9], [-6.66, 5.36, 14.94], [-2.12, 8.16, 15.14], [-4.5, 6.69, 16.19], [-7.4, 4.91, 16.39], [-1.49, 8.54, 16.43], [-3.79, 5.63, 16.96], [2.82, 3.23, 16.96], [3.79, 4.44, 17.83], [-2.27, 5.95, 17.83], [5.48, 4.41, 17.85], [-1.53, 7.47, 17.85], [2.8, 3.22, 18.72], [-3.81, 5.62, 18.72], [-7.44, 4.89, 19.25], [-1.53, 8.52, 19.29], [-4.44, 6.73, 19.49], [-6.81, 5.27, 20.55], [-2.26, 8.06, 20.72], [4.14, 2.55, 20.76], [4.16, 4.21, 21.26], [-2.3, 6.4, 21.31], [-1.33, 7.62, 22.18], [5.66, 4.55, 22.12], [3.16, 2.99, 22.15], [-3.85, 6.06, 22.19], [-2.31, 6.41, 23.07], [4.1, 4.24, 22.98], [5.62, 3.59, 23.58], [4.1, 2.57, 23.61], [-6.79, 5.23, 23.82], [2.97, 4.98, 7.55], [-0.07, 3.11, 7.86], [-1.44, 2.27, 7.85], [-1.53, 3.96, 8.26], [0.03, 1.42, 8.27], [0.99, 2.71, 9.15], [0.05, 4.23, 9.15], [-2.48, 2.68, 9.16], [-1.55, 1.15, 9.16], [-0.02, 1.48, 10.04], [-1.51, 3.89, 10.04], [-0.01, 3.15, 10.56], [-1.53, 2.21, 10.59], [3.0, 4.99, 10.8], [0.63, 3.54, 11.84], [-2.27, 1.76, 12.04], [3.64, 5.39, 12.08], [-3.79, 2.48, 12.61], [5.14, 4.65, 12.61], [-1.34, 1.28, 13.48], [-2.27, 2.8, 13.48], [0.35, 1.26, 13.5], [-1.53, 4.32, 13.5], [5.11, 4.64, 14.37], [-3.81, 2.47, 14.37], [-2.31, 1.73, 14.9], [3.6, 5.36, 14.94], [0.69, 3.58, 15.14], [-1.69, 2.12, 16.19], [2.86, 4.91, 16.39], [1.32, 3.96, 16.43], [-0.98, 1.06, 16.96], [-2.31, 3.23, 16.96], [-1.34, 4.44, 17.83], [0.54, 1.38, 17.83], [0.35, 4.41, 17.85], [1.28, 2.9, 17.85], [-2.33, 3.22, 18.72], [-1.0, 1.04, 18.72], [2.82, 4.89, 19.25], [1.28, 3.94, 19.29], [-1.62, 2.16, 19.49], [3.47, 5.28, 20.5], [0.54, 3.48, 20.75], [-0.99, 2.55, 20.79], [-0.98, 4.21, 21.32], [0.5, 1.8, 21.32], [1.48, 3.0, 22.18], [0.53, 4.54, 22.18], [-1.97, 2.98, 22.21], [-1.04, 1.48, 22.21], [0.52, 1.76, 23.07], [-1.01, 4.25, 23.07], [0.51, 3.47, 23.65], [-1.01, 2.53, 23.66], [3.51, 5.31, 23.68], [4.96, 4.3, 35.65], [-0.31, 1.07, 34.76], [-1.53, 7.89, 33.87], [3.95, 3.69, 32.89], [6.09, 5.0, 31.87], [-2.59, 7.24, 30.92], [-0.5, 8.53, 29.94], [5.03, 4.36, 28.97], [-0.3, 1.11, 27.95], [-1.55, 7.87, 27.06], [-0.72, 2.71, 25.98], [6.17, 4.81, 25.17], [-5.86, 5.22, 35.65], [-3.69, 6.56, 34.76], [-4.41, 4.23, 33.87], [-6.88, 4.6, 32.89], [-4.74, 5.92, 31.87], [-5.47, 3.58, 30.92], [-3.37, 4.86, 29.94], [-5.8, 5.27, 28.96], [-3.64, 6.57, 27.97], [-4.44, 4.21, 27.07], [3.96, 3.65, 26.12], [-4.56, 5.98, 25.24], [-1.3, 6.13, 35.65], [0.88, 7.48, 34.76], [0.16, 5.14, 33.87], [-2.31, 5.52, 32.89], [-0.17, 6.83, 31.87], [-0.9, 4.49, 30.92], [1.2, 5.78, 29.95], [-1.22, 6.18, 28.96], [0.91, 7.51, 27.97], [0.15, 5.09, 26.99], [-6.84, 4.72, 26.08], [-0.03, 6.96, 25.24], [-4.18, 2.47, 35.65], [-2.0, 3.81, 34.76], [4.73, 6.06, 33.87], [2.26, 6.44, 32.89], [-3.05, 3.17, 31.87], [3.66, 5.41, 30.92], [-1.69, 2.11, 29.94], [-4.1, 2.52, 28.97], [-1.96, 3.81, 27.95], [4.67, 6.02, 26.94], [-2.19, 5.5, 26.08], [-3.18, 3.33, 25.17], [0.39, 3.39, 35.65], [2.57, 4.73, 34.76], [1.85, 2.39, 33.87], [-0.62, 2.77, 32.89], [1.52, 4.09, 31.87], [0.78, 1.75, 30.92], [2.88, 3.03, 29.95], [0.45, 3.43, 28.97], [2.61, 4.76, 27.98], [1.79, 2.41, 26.99], [2.23, 6.46, 26.12], [1.59, 4.13, 25.23]], "relaxed_positions_A": [[-2.16, 4.98, 7.55], [-5.2, 3.11, 7.86], [0.88, 6.84, 7.85], [-6.66, 3.96, 8.26], [2.34, 6.0, 8.27], [-4.14, 2.71, 9.15], [-5.08, 4.23, 9.15], [-0.17, 7.26, 9.16], [0.77, 5.73, 9.16], [2.29, 6.05, 10.04], [-6.64, 3.89, 10.04], [-5.14, 3.15, 10.56], [0.79, 6.79, 10.59], [-2.13, 4.99, 10.8], [-4.5, 3.54, 11.84], [0.05, 6.33, 12.04], [-1.49, 5.39, 12.08], [-1.47, 7.06, 12.61], [0.01, 4.65, 12.61], [0.98, 5.86, 13.48], [0.05, 7.38, 13.48], [2.67, 5.84, 13.5], [-6.66, 4.32, 13.5], [-0.02, 4.64, 14.37], [-1.49, 7.05, 14.37], [0.01, 6.31, 14.9], [-1.53, 5.36, 14.94], [-4.44, 3.58, 15.14], [0.63, 6.69, 16.19], [-2.27, 4.91, 16.39], [-3.81, 3.96, 16.43], [1.34, 5.63, 16.96], [0.01, 7.81, 16.96], [-6.47, 4.44, 17.83], [2.86, 5.95, 17.83], [-4.78, 4.41, 17.85], [-3.85, 2.9, 17.85], [-0.02, 7.79, 18.72], [1.32, 5.62, 18.72], [-2.31, 4.89, 19.25], [-3.85, 3.94, 19.29], [0.69, 6.73, 19.49], [-1.69, 5.27, 20.55], [-4.59, 3.49, 20.73], [1.32, 7.12, 20.77], [-6.09, 4.21, 21.32], [2.81, 6.38, 21.28], [-3.66, 2.99, 22.16], [-4.56, 4.52, 22.18], [0.36, 7.57, 22.19], [1.27, 6.04, 22.17], [2.82, 6.32, 23.02], [-6.08, 4.21, 23.08], [-4.54, 3.41, 23.62], [1.31, 7.08, 23.62], [-1.69, 5.33, 23.82], [-7.29, 4.98, 7.55], [-2.88, 7.69, 7.86], [-4.25, 6.84, 7.85], [3.6, 3.96, 8.26], [-2.79, 6.0, 8.27], [-1.83, 7.28, 9.15], [5.18, 4.23, 9.15], [2.65, 2.68, 9.16], [-4.36, 5.73, 9.16], [-2.84, 6.05, 10.04], [3.62, 3.89, 10.04], [-2.82, 7.72, 10.56], [3.6, 2.21, 10.59], [-7.26, 4.99, 10.8], [-2.18, 8.12, 11.84], [-5.09, 6.33, 12.04], [-6.62, 5.39, 12.08], [1.34, 2.48, 12.61], [-5.12, 4.65, 12.61], [-4.15, 5.86, 13.48], [2.86, 2.8, 13.48], [-2.47, 5.84, 13.5], [3.6, 4.32, 13.5], [-5.15, 4.64, 14.37], [1.32, 2.47, 14.37], [-5.12, 6.31, 14.9], [-6.66, 5.36, 14.94], [-2.12, 8.16, 15.14], [-4.5, 6.69, 16.19], [-7.4, 4.91, 16.39], [-1.49, 8.54, 16.43], [-3.79, 5.63, 16.96], [2.82, 3.23, 16.96], [3.79, 4.44, 17.83], [-2.27, 5.95, 17.83], [5.48, 4.41, 17.85], [-1.53, 7.47, 17.85], [2.8, 3.22, 18.72], [-3.81, 5.62, 18.72], [-7.44, 4.89, 19.25], [-1.53, 8.52, 19.29], [-4.44, 6.73, 19.49], [-6.81, 5.27, 20.55], [-2.27, 8.06, 20.73], [4.13, 2.54, 20.77], [4.14, 4.2, 21.28], [-2.31, 6.4, 21.32], [-1.34, 7.62, 22.18], [5.65, 4.54, 22.16], [3.15, 2.98, 22.17], [-3.84, 6.05, 22.19], [-2.3, 6.4, 23.08], [4.1, 4.24, 23.02], [5.62, 3.56, 23.62], [4.1, 2.54, 23.62], [-6.77, 5.24, 23.82], [2.97, 4.98, 7.55], [-0.07, 3.11, 7.86], [-1.44, 2.27, 7.85], [-1.53, 3.96, 8.26], [0.03, 1.42, 8.27], [0.99, 2.71, 9.15], [0.05, 4.23, 9.15], [-2.48, 2.68, 9.16], [-1.55, 1.15, 9.16], [-0.02, 1.48, 10.04], [-1.51, 3.89, 10.04], [-0.01, 3.15, 10.56], [-1.53, 2.21, 10.59], [3.0, 4.99, 10.8], [0.63, 3.54, 11.84], [-2.27, 1.76, 12.04], [3.64, 5.39, 12.08], [-3.79, 2.48, 12.61], [5.14, 4.65, 12.61], [-1.34, 1.28, 13.48], [-2.27, 2.8, 13.48], [0.35, 1.26, 13.5], [-1.53, 4.32, 13.5], [5.11, 4.64, 14.37], [-3.81, 2.47, 14.37], [-2.31, 1.73, 14.9], [3.6, 5.36, 14.94], [0.69, 3.58, 15.14], [-1.69, 2.12, 16.19], [2.86, 4.91, 16.39], [1.32, 3.96, 16.43], [-0.98, 1.06, 16.96], [-2.31, 3.23, 16.96], [-1.34, 4.44, 17.83], [0.54, 1.38, 17.83], [0.35, 4.41, 17.85], [1.28, 2.9, 17.85], [-2.33, 3.22, 18.72], [-1.0, 1.04, 18.72], [2.82, 4.89, 19.25], [1.28, 3.94, 19.29], [-1.62, 2.16, 19.49], [3.45, 5.27, 20.52], [0.53, 3.48, 20.76], [-1.0, 2.54, 20.79], [-0.99, 4.21, 21.33], [0.5, 1.79, 21.33], [1.47, 2.99, 22.21], [0.52, 4.54, 22.21], [-1.97, 2.98, 22.21], [-1.04, 1.47, 22.21], [0.52, 1.74, 23.09], [-1.03, 4.25, 23.09], [0.5, 3.46, 23.68], [-1.02, 2.53, 23.65], [3.48, 5.29, 23.71], [4.97, 4.31, 35.7], [-0.3, 1.07, 34.8], [-1.51, 7.89, 33.91], [3.96, 3.69, 32.93], [6.1, 5.01, 31.92], [-2.58, 7.24, 30.96], [-0.47, 8.55, 29.99], [5.06, 4.37, 29.02], [-0.27, 1.12, 27.98], [-1.51, 7.9, 27.09], [-0.62, 2.77, 25.99], [6.23, 4.81, 25.18], [-5.85, 5.22, 35.7], [-3.67, 6.57, 34.8], [-4.39, 4.23, 33.91], [-6.86, 4.61, 32.93], [-4.72, 5.92, 31.92], [-5.46, 3.58, 30.96], [-3.34, 4.87, 29.99], [-5.77, 5.28, 29.01], [-3.63, 6.59, 28.01], [-4.39, 4.24, 27.09], [4.01, 3.68, 26.19], [-4.55, 6.03, 25.26], [-1.28, 6.14, 35.7], [0.89, 7.48, 34.8], [0.17, 5.15, 33.91], [-2.29, 5.52, 32.93], [-0.16, 6.84, 31.92], [-0.89, 4.5, 30.96], [1.22, 5.79, 29.98], [-1.2, 6.19, 29.01], [0.93, 7.52, 28.01], [0.19, 5.13, 27.01], [-6.81, 4.71, 26.14], [0.02, 6.95, 25.26], [-4.16, 2.48, 35.7], [-1.99, 3.82, 34.8], [4.74, 6.06, 33.91], [2.27, 6.44, 32.93], [-3.04, 3.18, 31.92], [3.68, 5.41, 30.96], [-1.66, 2.13, 29.97], [-4.07, 2.53, 29.02], [-1.93, 3.83, 27.98], [4.72, 6.06, 26.95], [-2.19, 5.53, 26.14], [-3.16, 3.39, 25.18], [0.41, 3.39, 35.7], [2.58, 4.73, 34.8], [1.86, 2.4, 33.91], [-0.61, 2.78, 32.93], [1.53, 4.09, 31.92], [0.8, 1.75, 30.96], [2.91, 3.05, 29.98], [0.47, 3.44, 29.02], [2.62, 4.76, 28.03], [1.84, 2.43, 27.01], [2.28, 6.49, 26.19], [1.64, 4.16, 25.25]], "largest_force_eV_per_A": 0.063}, "notes_on_the_results": {"warnings": ["Alone, the slab of B₆O has states deep in its gap, as a face that isn't fully reconstructed does. Its bare levels, the dipole and the work may therefore be far from a real surface's, and so may the line-up where the crystals hardly bond."]}, "run_times": ["structure search with the learned potential PET-MAD and D3 (228 atoms): 520 s on 16 vCPUs (Intel Xeon).", "r²SCAN+rVV10 potentials and edges of a bulk crystal in our DFT code (14 atoms): 4 s on 16 vCPUs (AMD EPYC).", "HSE06 band edges of a bulk crystal in our DFT code (14 atoms): 8 s on 16 vCPUs (Intel Xeon).", "r²SCAN+rVV10 relaxation of a slab in our DFT code, 3 runs (60 to 228 atoms): 56 to 304 s each on 16 vCPUs (Intel Xeon).", "r²SCAN+rVV10 single point of a slab in our DFT code, 3 runs (60 to 228 atoms): 44 to 316 s each on 16 vCPUs (AMD EPYC, Intel Xeon)."]}